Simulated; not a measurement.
{"film": "amorphous Ga–Zn oxide (Ga:Zn = 1:2)", "defect": "an added O₂ molecule", "series": "O₂ molecules in amorphous Ga–Zn oxide (Ga:Zn = 1:2), from site to site", "method": "Plane-wave PAW DFT in our DFT code, at the one k-point (¼, ¼, ¼) and at the film's own fixed lattice. r²SCAN found the structures, with the middle of a smooth cutoff at 330 eV in the searches and then at 540 eV. HSE06, DD-PBE0 and HISS are single points at those structures, at 510 eV. DD-PBE0 has 1/ε∞ = 0.302 of exact exchange, by the film's calculated ε∞, and HISS is a double range-separated hybrid. An even number of electrons was relaxed without spin, and then tested for a lower magnetic state in r²SCAN, but not in the hybrids. \"HSE06, relaxed\" is no single point, but has each structure converged again in HSE06. At each charge DFT relaxed starting structures about the site. Where a first round of those gave a form of the wanted sort, with an even number of electrons, a learned potential proposed more. The lowest form of that sort was taken, which needn't be the lowest in the cell. Where hops were searched, it then settled, step by step, into any lower minimum that it reaches with its charge kept, either over less than 0.2 eV or, if that minimum is no hop away, by a way no higher than its lowest hop. The film wasn't annealed about it. The two added O stay bonded: as a molecule at 0, a superoxide at −1 and a peroxide at −2. Unlike other even forms, the molecule was relaxed with spin, as a triplet, and has to keep at least 1.4 of its spin of 2 on its own atoms. Two separate added O may lie lower, and so may the charge −4, as two oxide ions. The first starts lay within about 3.5 Å of the chosen O, and were followed wherever they relaxed to. No dispersion correction was added, which would lower a molecule's energy in the film. Its turning and rattling are treated as harmonic vibrations, which is crude in a wide void. A hop moves the defect by over 1.5 Å, or changes which anions are bonded to each other. It keeps its charge all the way, and in r²SCAN has a barrier back of at least 0.15 eV. Ways on which the charge leaves for a band weren't aimed at, and don't count. A hop may only cross the void that it's in, and leaving that can take several times as much, so the lowest doesn't show how mobile it is. It starts beside its cell's widest void, so the barriers to leaving that are probably higher than those between narrower places. Only the triplet's moves to other voids were aimed at, and at most sites only to those in which the molecule has at least 1.6 of its spin. That shuts out narrow voids, and any where it shares its spin with the film's O. A way counts if it keeps 1.4 at every minimum, though it may have less at a saddle. Splitting, or bonding to the film's O as a singlet, may be easier. A hop's barrier is r²SCAN's highest saddle over the start, with no zero-point energy or correction for images. Where it has several, those within 0.1 eV of that one were tested too, and some lower ones, as where its prefactor is large. Its rate adds the waiting time over any of them that lengthens the wait by a quarter or more in some method. An untested one may still be the slowest. A rate is along that one way, and counts no time in any minimum but the start. A hop's end may fall further. A single hop may be undone, so these aren't the activation energies of diffusion. Climbing-image nudged elastic bands (NEBs) ran towards the likeliest neighbouring minima. A saddle was sought at each hump, and any that converged was relaxed down both sides, until saddles, or NEBs with no hump, joined the two ends, or a few rounds had run. The lowest hops found are given, with each sort of end in turn. Rates are from harmonic transition-state theory with quantum modes and no thermal expansion, times Skodje and Truhlar's tunnelling factor for a parabolic barrier. A prefactor is one saddle's rate divided by exp(−barrier/kT), so it includes the zero-point energy, which the barrier leaves out. Every method's rate has r²SCAN's prefactor, in which any other mode within 15 cm⁻¹ of zero counts as 15. The modes are the whole cell's, at the lower cutoff. Structures and charges are r²SCAN's. A way that was still unjoined after a few rounds of NEBs was dropped, unless those put it under every joined hop, in which case more were run. In, Ga and Zn count as bonded to O, F or N within 2.65, 2.35 and 2.5 Å, and to Cl within 0.35 more. Two anions are bonded within 2.1 Å, or 2.3 with Cl. A metal's count of O leaves out an added O₂. Its bond to O is broken or made if it passes that length by 0.15 Å on both sides.", "film's_making": "The film is modelled by 7 cubic, periodic and stoichiometric cells of 156 atoms, with no surface and no hydrogen of their own. A learned potential cooled each from a melt, at 30 K/ps from 1,900 to 700 K, at no pressure. Most compositions were cooled more slowly, but those like this one then tend to crystallise. 1 more of this film's cells was dropped for beginning to crystallise. r²SCAN relaxed the cells to zero pressure, though a cube keeps a shear stress of about 1 GPa, and aged them: it put a vacancy (neutral, and +2) or a proton at each O, or a hydride beside each metal atom, relaxed, undid that and relaxed again, and kept any form that was over 0.04 eV lower with no O–O or metal–metal bond. A wider search can still find lower ones. A sputtered or ALD film isn't made so, and its structure may differ.", "known_errors": "At 14 sites of seven such defects in two compositions, r²SCAN's search was repeated with about twice the starts and paths. Two, of F and Cl in an O's place, found lower starts and hadn't ended. Of the others' 14 lowest barriers, eight stayed within 0.05 eV, and six fell, by 3 to 23%, so a lower hop is often missed. Converged again in cells four times as large, in r²SCAN at the lower cutoff, 13 barriers moved by 0.06 eV (root mean square; 4% of their mean), and one of them by about 20%. Another, which moves 26 atoms, didn't converge there. At the same structures, 94 r²SCAN barriers, none of them O₂'s, differed in VASP by 0.05 eV (root mean square; 4% of their mean), and the oxide ion's by 9%. Against the RPA at the same structures, 131 barriers of F, Cl, N₂ and the oxide ion differed by 8% in r²SCAN, 4% in HSE06, 5% in DD-PBE0 and 14% in HISS (root mean squares, over their mean of 1.3 eV). These defects' prefactors weren't tested, and nor was the harmonic approximation.", "lab_check": "We know of no measured barrier or rate that is surely this defect's, so these values are unchecked.", "cell": {"atoms": "Ga24 Zn48 O84", "side_Å": 12.61, "film's_density_g/cm³": 5.14}, "site": "cell 3, site 99, an O that was chosen beside its cell's widest void", "charges": [{"charge": "0", "start": {"it_is": "a triplet O₂ molecule", "bonds": ["O–O at 1.208 Å"], "its_anions": [{"atom": "O", "its_metals_(and_how_many_O_each_has)": "none", "Bader_charge_e": 0.01, "spin": 0.99}, {"atom": "O", "its_metals_(and_how_many_O_each_has)": "Zn at 2.48 Å (4 O)", "Bader_charge_e": -0.08, "spin": 0.9}]}, "other_charges'_lowest_forms,_with_electrons_at_the_conduction_edge": {"−1": {"away_Å": 0.6, "over_this_start,_with_that_move_but_no_barrier_eV": {"r²SCAN": -0.46, "HSE06": -0.73, "DD-PBE0": -1.23, "HISS": -1.17, "HSE06, relaxed": -0.76}}, "−2": {"away_Å": 0.7, "over_this_start,_with_that_move_but_no_barrier_eV": {"r²SCAN": -0.95, "HSE06": -1.41, "DD-PBE0": -2.43, "HISS": -2.34, "HSE06, relaxed": -1.45}}}, "search": "12 relaxations at neighbouring places, 13 NEBs and 15 saddles, some of which may be the same", "hops": [{"hop": "O₂ moves to another place", "its_move_Å": 5.17, "saddles_on_the_way": 5, "film's_change": {"furthest_move": "O by 5.55 Å", "move_over_0.5_Å": "12 O, 2 Ga and 5 Zn", "bonds_broken": "1 Ga–O and 9 Zn–O", "bonds_made": "1 Ga–O and 8 Zn–O"}, "saddle": {"its_unstable_mode_moves_most": "O", "bonds": ["O–O at 1.210 Å"], "its_anions": [{"atom": "O", "its_metals_(and_how_many_O_each_has)": "none", "Bader_charge_e": -0.04, "spin": 0.93}, {"atom": "O", "its_metals_(and_how_many_O_each_has)": "Zn at 2.44 Å (5 O)", "Bader_charge_e": -0.05, "spin": 0.91}], "moving_O's_metals": "Ga at 1.82 Å (4 O), Ga at 1.87 Å (4 O), Zn at 2.39 Å (5 O)", "atoms_within_3.5_Å_of_the_moving_O_xyz": "O 0.00 0.00 0.00; Ga 1.74 -0.23 0.45; Ga -0.24 1.58 -0.98; Zn -1.17 -0.98 -1.84; Zn -0.67 0.79 2.45; O -0.68 0.83 -2.57; O -1.58 2.31 0.02; O 1.96 0.98 1.77; Zn -2.10 -1.76 0.79; O 1.91 -2.05 0.58; O -2.78 -0.47 -0.64; O -0.88 -2.69 -0.74; Ga -2.79 0.98 0.50; O 1.27 2.61 -1.01; O -2.34 -0.08 2.03; Ga 0.35 -3.09 0.61; O 3.21 0.44 -0.53; O -0.63 -2.52 2.11", "imaginary_wavenumber_cm⁻¹": 98}, "end": {"it_is": "a triplet O₂ molecule", "bonds": ["O–O at 1.206 Å"], "its_anions": [{"atom": "O", "its_metals_(and_how_many_O_each_has)": "none", "Bader_charge_e": 0.0, "spin": 0.98}, {"atom": "O", "its_metals_(and_how_many_O_each_has)": "none", "Bader_charge_e": -0.06, "spin": 0.93}]}, "end_over_the_start_eV": {"r²SCAN": 0.6, "HSE06": 0.58, "DD-PBE0": 0.57, "HISS": 0.57, "HSE06, relaxed": 0.58}, "barrier_eV": {"r²SCAN": 1.23, "HSE06": 1.31, "DD-PBE0": 1.28, "HISS": 1.28, "HSE06, relaxed": 1.31}, "barrier's_range_across_methods": {"eV": 0.09, "percent_of_their_mean": 7}, "zero-point_change_eV": 0.04, "other_saddles_that_slow_it": [{"over_r²SCAN's_highest_eV": {"r²SCAN": -0.03, "HSE06": 0.03, "DD-PBE0": 0.03, "HISS": -0.01}, "imaginary_wavenumber_cm⁻¹": 85, "zero-point_change_eV": 0.05, "prefactor_THz": {"100 °C": 3.1, "250 °C": 4.0, "400 °C": 4.4}}], "rates": {"100 °C": {"prefactor_THz": 2.6, "log10_of_the_rate_per_second": {"r²SCAN": -4.3, "HSE06": -5.8, "DD-PBE0": -5.4, "HISS": -5.1, "HSE06, relaxed": -5.8}, "range_in_decades": 1.6}, "250 °C": {"prefactor_THz": 3.3, "log10_of_the_rate_per_second": {"r²SCAN": 0.5, "HSE06": -0.6, "DD-PBE0": -0.3, "HISS": -0.1, "HSE06, relaxed": -0.5}, "range_in_decades": 1.1}, "400 °C": {"prefactor_THz": 3.7, "log10_of_the_rate_per_second": {"r²SCAN": 3.2, "HSE06": 2.3, "DD-PBE0": 2.6, "HISS": 2.7, "HSE06, relaxed": 2.4}, "range_in_decades": 0.9}}, "notes": ["Its rates count the other saddle given too, while the barrier and the prefactor beside them are those of r²SCAN's highest alone. A height over it is from single points at both saddles, as the search left them, with spin. Relaxed HSE06 takes HSE06's.", "Much of the cell rearranges on the way, so its barrier and prefactor may depend strongly on the cell's size."]}], "barriers_of_the_other_hops_that_were_found,_in_r²SCAN_at_the_lower_cutoff_eV": [2.41], "notes": ["In r²SCAN, HSE06, DD-PBE0, HISS and relaxed HSE06, another charge's lowest form lies under the top of every hop that was found, so it may sooner change its charge in a film that has free electrons. Doing so in place may take more."]}], "note_on_the_runs": "A run of rough relaxations has up to four, with the time of all and the steps of the longest.", "run_times": ["rough r²SCAN relaxations of a search, in our DFT code, 3 runs (158 atoms): 925 to 1,743 s each on 8 vCPUs (AMD EPYC 9755).", "rough r²SCAN bands, with their saddles and descents, in our DFT code, 13 runs (158 atoms): 378 to 6,276 s each on 8 vCPUs (AMD EPYC, AMD EPYC 9755).", "r²SCAN saddle search and single point, in our DFT code (158 atoms): 1,341 s on 16 vCPUs (Intel Xeon).", "single points in HSE06, DD-PBE0, HISS, with the search for lower states, in our DFT code, 2 runs (158 atoms): 120 to 140 s each on one H100.", "HSE06 saddle search and single point, in our DFT code (158 atoms): 75 s on one H100.", "r²SCAN relaxation and single point, in our DFT code (158 atoms): 260 s on 16 vCPUs (AMD EPYC).", "HSE06 relaxation and single point, in our DFT code (158 atoms): 55 s on one H100.", "the whole cell's rough r²SCAN force constants, by finite differences, in our DFT code, 3 runs (158 atoms): 253 to 276 s each on one H100.", "single points in r²SCAN, HSE06, DD-PBE0, HISS, with the search for lower states, in our DFT code, 4 runs (158 atoms): 157 to 272 s each on one H100."]}